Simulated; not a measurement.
{"formula": "PIO4", "space_group": "C2/c", "property": "orbital make-up of the electronic states", "method": {"name": "r²SCAN, with Löwdin's projections of the states", "program": "our DFT code", "known_error": "In our tests on 61 crystals, our DFT code and VASP agreed within 0.05 eV on a centre and 1 point on a share nine times in ten, but another choice of orbitals often changes a share by 10 to 60% of itself, and typically moves a centre by 0.1 eV, or by 0.3 for an early metal's d and 0.7 for a metal's p."}, "notes": ["Our DFT code projects the states on free atoms' orbitals, made orthogonal by Löwdin's method, and our own script averages over energy, so counts and shares are approximate.", "A shell's centre is the mean energy of the middle 80% of its filled states, over all its element's atoms, and its marks are the means around their 10% and 90% points. Its count includes its share of the bonds, so a formally empty shell has one too.", "What a shell has below the lowest energy that is counted, as in the 2s bands of N, O and F, is left out, so its count can be short.", "Energies are from the valence-band top, and states are counted down to −12 eV. A shell may have gaps between its marks, so its centre is a mean and needn't be a level. Weight in a distant band can pull a mark far out, and the centre too.", "The shares of the highest filled and the lowest empty state are means over any states that are degenerate with them. Those within 0.3 eV can differ, since a flatter band nearby can outweigh that state.", "The rest of the states lies in shells that aren't named, such as most elements' outer s, or in no orbital, as between the atoms.", "These states are calculated without spin–orbit coupling, which would split I 5p.", "The remaining notes are on the crystal's structure and ground state.", "The gap in r²SCAN is typically 20 to 30% too narrow, by our tests."], "caution": "The crystal's structure or ground state is in some doubt; see the notes after the results.", "structure": {"cell": {"a": 8.704, "b": 4.7, "c": 8.742, "beta": 91.79}, "sites": [["P", "4e", 0, 0.0509, 0.25], ["I", "4c", 0.25, 0.25, 0], ["O", "8f", 0.0365, 0.2432, 0.1121], ["O", "8f", 0.1411, 0.137, 0.7873]], "relaxed_in": "r²SCAN", "starting_structure": "a guess, made by putting other elements into another crystal's structure, and relaxing or resizing it with learned potentials"}, "values": {"filled_shells": {"P 3p": {"electrons_per_atom": 1.0, "centre_eV": -5.83, "lower_mark_eV": -7.8, "upper_mark_eV": -3.2}, "I 5p": {"electrons_per_atom": 3.2, "centre_eV": -3.48, "lower_mark_eV": -8.4, "upper_mark_eV": -0.2}, "O 2p": {"electrons_per_atom": 4.9, "centre_eV": -3.66, "lower_mark_eV": -7.5, "upper_mark_eV": -1.3}}, "shares_within_0.3_eV_of_the_valence_band_top_percent": {"I 5p": 57, "O 2p": 40, "P 3p": 1, "the rest": 2}, "shares_within_0.3_eV_of_the_conduction_band_bottom_percent": {"I 5p": 58, "O 2p": 24, "P 3p": 2, "the rest": 16}, "shares_of_the_highest_filled_state_percent": {"I 5p": 54, "O 2p": 43, "P 3p": 1, "the rest": 2}, "shares_of_the_lowest_empty_state_percent": {"I 5p": 58, "O 2p": 24, "P 3p": 2, "the rest": 16}}, "ground_state": {"method": "r²SCAN", "program": "our DFT code", "energy_above_hull_meV_per_atom": 0, "magnetic_order": "none"}, "notes_on_the_results": {"notes": ["The remaining notes are on the crystal's structure and ground state.", "The crystal's relaxation moved far from the starting structure."]}, "run_times": {"this_property": ["Our DFT code, r²SCAN single point with density of states (12 atoms, 108 k-points, 1,372-point k-mesh for the density of states): 32 s on 16 vCPUs (Intel Xeon)."]}}